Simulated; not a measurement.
{"formula": "Mg2In5", "space_group": "P4/mbm", "property": "plasma frequency and Fermi velocity", "method": {"name": "r²SCAN", "program": "The DFT code and BoltzTraP2 26.3.1", "known_error": "In our tests on 28 metals, its plasma frequencies missed the measured ones by 13% in the median and were mostly too high, most of all in the magnets Fe and FeSn, at 1.7 and 2.6 times the measured."}, "notes": ["BoltzTraP2 interpolated the bands from 15181 irreducible k-points. The sums over the Fermi surface are at 300 K, without spin–orbit coupling. The plasma frequency is Drude's, unscreened. All electrons are taken to have one mean free path λ, which isn't calculated. Correlations that make electrons heavier are left out."], "structure": {"cell": {"a": 10.381, "c": 3.173}, "sites": [["Mg", "4g", 0.1785, 0.6785, 0], ["In", "2c", 0, 0.5, 0.5], ["In", "8j", 0.065, 0.2038, 0.5]], "relaxed_in": "r²SCAN", "starting_structure": "a guess, made by putting other elements into another crystal's structure, and relaxing or resizing it with learned potentials"}, "values": {"plasma_frequency_eV": 7.51, "rms_fermi_velocity_1e5_m_per_s": 11.3, "resistivity_times_mean_free_path_1e-16_ohm_m2": 10.5, "lowest_plasma_frequency_eV": 7.28, "highest_plasma_frequency_eV": 7.94, "resistivity_times_mean_free_path_along_best_axis_1e-16_ohm_m2": 9.42, "resistivity_times_mean_free_path_along_worst_axis_1e-16_ohm_m2": 11.1}, "ground_state": {"method": "r²SCAN", "program": "dft", "energy_above_hull_meV_per_atom": 0, "magnetic_order": "none"}, "notes_on_the_results": {"notes": ["The plasma frequency is 7.28 eV in the ab plane and 7.94 along c, with a root mean square of 7.51. On their own k-mesh, these sums have 0.41 states per eV and atom at the Fermi level.", "The resistivity times λ is 11.1 × 10⁻¹⁶ Ω m² in the ab plane and 9.42 along c, with a harmonic mean of 10.5."]}, "run_times": {"this_property": ["r²SCAN single point with band energies, 28 runs (14 atoms, 126 k-points): from 10 s (bands at 42 k-points) to 97 s (bands at 1,687 k-points) on 16 vCPUs (AMD EPYC), summing to 26 min.", "BoltzTraP2, band interpolation and Boltzmann transport, 6 runs (14 atoms, 10 bands): from 21 s (42 irreducible k-points) to 1.9 min (2,855 irreducible k-points) on 4 vCPUs (AMD EPYC), summing to 4.1 min.", "BoltzTraP2, band interpolation and Boltzmann transport, 2 runs (14 atoms, 10 bands): 5.8 min (7,462 irreducible k-points) and 19 min (15,181 irreducible k-points) on 32 vCPUs.", "Together these used 20 vCPU-hours."]}}